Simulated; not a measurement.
{"material": "P4/mmm Sr₂Nb₅O₉(001) on Imma SiB₃(010)", "family": "metals on semiconductors and insulators", "design": {"substrate": "SiB3", "film": "Sr2Nb5O9", "fit": 1}, "method": "One abrupt interface between two stoichiometric slabs in vacuum, at 0 K, with the film strained to the substrate. Indices are on the axes of each space group's standard setting. Each crystal was relaxed beforehand in r²SCAN+rVV10 in VASP. The learned potential PET-MAD ranked its faces and endings, and with D3 chose the arrangement, and but for magnetic metals and some other magnets set the film's thinning and inner displacements and each slab's far face, which DFT holds as they are. r²SCAN+rVV10 in our DFT code (PAW, 480 eV, dipole correction) relaxed up to 6 Å on each side of the interface, and the same atoms of each slab alone, for up to three pairs of endings. The values are those of the pair with the highest work of separation less the cost of its two cuts, which is the potential's less what the bare slabs gain in DFT. Band edges are those of the unstrained bulk crystals in HSE06, plus any spin–orbit shift from r²SCAN in VASP, lined up by the atoms' potentials in each slab's middle, and followed to the interface along any field there.", "check_against_measurements": {"summary": "The barriers were compared with published measurements on 249 pairs, whatever face was measured and with a pair's two barriers related by its measured gap, and were 0.45 eV off for electrons and 0.53 for holes (root mean square), with the largest misses on wide gaps. Their differences between two substrates under one metal beat predicting none, though for electrons only narrowly without the gaps of over 5 eV, but those between two metals on one substrate didn't: they were 0.44 eV off against 0.38, though 70% of those measured at 0.2 eV or more had the right sign. The works were compared with those of 62 pairs, mostly from liquid drops on ceramics or glass and then raised by 28% (the median by which the solid metals' calculated surface energies exceed their liquids' measured surface tensions), and were 0.76 J/m² too high on average, most of all on nitrides, SiC and diamond, and their differences were worse than predicting none (1.04 against 0.54 J/m²). The dipole is unchecked. Where two metals' barriers were calculated to differ by 0.65 eV or more, the measured difference was typically a third of that, so a ranking of metals is the calculation's, and may not hold in real contacts. The 25 electron barriers that were calculated at 0.6 eV or less, with 1.5 eV or more for holes, were 0.5 eV too low on average. About a fifth of the library was added after this comparison: most of its magnets, ordered alloys and semimetals, every crystal of over 24 atoms, and those with Pr, Nd or a noble gas. Eleven electron barriers with those metals, seven of them Cr's, were then 0.77 eV off, or 0.43 without Cr on BN, which was 2.2 eV too low. Three more were stopped unfinished.", "properties": {"electron barrier": {"bar": "missed, with an error in a change of substrate of 0.63 eV, against a bar of 0.40 and 1.31 for predicting no change", "least_change_taken_as_resolved": "0.65 eV"}, "hole barrier": {"bar": "missed, with an error in a change of substrate of 0.80 eV, against a bar of 0.40 and 1.71 for predicting no change", "least_change_taken_as_resolved": "0.8 eV"}}, "failed": {"a barrier's change between two metals on one substrate": "an error of 0.44 eV, against a bar of 0.40 and 0.38 for predicting no change", "work of separation": "an error in a change of 1.04 J/m², against a bar of 0.45 and 0.54 for predicting no change"}}, "known_limit": "Against measurements of liquid metals on crystals with a gap, this method's works of separation did worse than predicting no change. They are those of ideal, clean faces, and can be many times the measured ones, above all on diamond, SiC and nitrides. Our DFT code often warns that a k-mesh, which is shifted off Γ, lacks the crystal's symmetry. For 107 bulk crystals with that warning, the HSE06 gaps were within 0.1 eV of VASP's. Its effect on the slabs is untested.", "warnings": ["Only those faces of SiB₃ that have small cells were tried, so it may have one of lower energy.", "Nothing tests how far the two crystals would react in time, or whether this interface could be grown. Other faces, endings or oxygen contents can give very different values."], "caution": "Some of these results are doubtful; see the notes after them.", "substrate": {"formula": "SiB3", "space_group": "Imma", "lattice_lengths_A": [8.352, 12.542, 6.2], "face": "(010)", "cells_in_the_ending": 1, "outer_planes_before_relaxing": "Si₂, Si₂ at 1.2 Å, B₄ at 1.7 Å, B₄ at 2.2 Å (the cut goes through a plane of Si₄, and leaves it partly filled, with Si₂)", "on_the_relaxed_bare_face": "each element's outermost atom lies at a depth of 0.0 Å for Si and 1.4 Å for B", "hse06_gap_eV": 2.19, "r2scan_rvv10_gap_without_spin_orbit_coupling_eV": 1.53, "spin_orbit_coupling_included": false, "bare_ionisation_energy_eV": 6.0, "bare_electron_affinity_eV": 3.81}, "film": {"formula": "Sr2Nb5O9", "space_group": "P4/mmm", "lattice_lengths_A": [4.14, 4.14, 12.001], "face": "(001)", "cells_in_the_ending": 1, "outer_planes_before_relaxing": "SrO, NbO₂ at 2.0 Å", "on_the_relaxed_bare_face": "each element's outermost atom lies at a depth of 0.0 Å for O, 0.3 Å for Sr and 1.9 Å for Nb", "note": "The lattice lengths are the unstrained crystal's, and the bare levels the strained film's.", "bare_work_function_eV": 1.31}, "fit": "6 cells of Sr₂Nb₅O₉(001) on 2 of SiB₃(010), with [100] along [100], in 103.6 Å² and 352 atoms; the film is strained by +0.9% and −0.2% in the plane and −0.1% along its normal", "values": {"electron_barrier_eV": 0.93, "hole_barrier_eV": 1.26, "work_of_separation_J_per_m2": 1.59, "shortest_distance_across_A": 1.73, "interface_dipole_eV": -3.43}, "standard_errors": {}, "definitions": {"electron_barrier_eV": "The substrate's conduction edge less the Fermi level.", "hole_barrier_eV": "The Fermi level less the substrate's valence edge.", "work_of_separation_J_per_m2": "The energy to part the interface into two relaxed slabs, with the film still strained.", "shortest_distance_across_A": "The shortest distance between an atom of the substrate and one of the film.", "interface_dipole_eV": "How far joining raises the film's levels against the substrate's, from where a common vacuum level puts them."}, "search": ["the learned potential PET-MAD, with D3's dispersion, relaxed 32 placings of 2 pairs of endings, and has a work of separation of 1.54 J/m² for this one", "SiB₃ ends, before relaxing and in one cell of its face, in Si₂, Si₂ at 1.2 Å, B₄ at 1.7 Å, B₄ at 2.2 Å (the cut goes through a plane of Si₄, and leaves it partly filled, with Si₂)", "Sr₂Nb₅O₉ ends, before relaxing and in one cell of its face, in SrO, NbO₂ at 2.0 Å"], "other_endings": ["in the same DFT with Sr₂Nb₅O₉ ending in NbO₂, Nb₂O at 2.1 Å, which ranks 0.34 J/m² behind: electron barrier 0.87 eV, hole barrier 1.32 eV, dipole −1.68 eV and work of separation 1.26 J/m², with a bare work function of 3.00 eV for Sr₂Nb₅O₉ and O–Si nearest across (its joined cell's furthest atom, of Si, moved 1.10 Å; less sure, for a field in a slab, states deep in a bare slab's gap and a rearranged bare slab)"], "bonding": "shortest distance across 1.73 Å (O–Si, the film's atom first); contacts within 1.17 times their covalent radii and 0.7 Å of both atoms' shortest: O–Si 2.9 per nm² at 1.73–1.74 Å, Sr–B 4.8 per nm² at 2.86–3.16 Å, Sr–Si 6.8 per nm² at 2.97–3.31 Å", "structure": {"cell_A": [[0.0, 8.352, 0.0], [-12.399, 0.0, 0.0], [0.0, 0.0, 50.4]], "symbols": "Si Si Si Si B B B B B B B B B B B B B B B B B B B B B B B B Si Si Si Si Si Si Si Si B B B B B B B B B B B B B B B B B B B B B B B B Si Si Si Si Si Si Si Si B B B B B B B B B B B B B B B B B B B B B B B B Si Si Si Si Si Si Si Si B B B B B B B B B B B B B B B B B B B B B B B B Si Si Si Si Si Si Si Si B B B B B B B B B B B B B B B B B B B B B B B B Si Si Si Si Si Si Si Si B B B B B B B B B B B B B B B B B B B B B B B B Si Si Si Si Si Si Si Si B B B B B B B B B B B B B B B B B B B B B B B B Si Si Si Si Si Si Si Si B B B B B B B B B B B B B B B B B B B B B B B B Si Si Si Si O O Nb Nb Nb O Nb O O Sr O Nb O O O Sr O O Nb Nb Nb O Nb O O Sr O Nb O O O Sr O O Nb Nb Nb O Nb O O Sr O Nb O O O Sr O O Nb Nb Nb O Nb O O Sr O Nb O O O Sr O O Nb Nb Nb O Nb O O Sr O Nb O O O Sr O O Nb Nb Nb O Nb O O Sr O Nb O O O Sr", "substrate_atoms": 256, "positions_from_the_learned_potential_A": [[-2.47, 2.21, 7.19], [-0.18, 2.19, 6.79], [-3.12, 4.14, 8.14], [-6.2, 0.41, 8.18], [-0.04, 3.22, 8.67], [-3.07, 7.54, 8.81], [-0.05, 4.95, 8.84], [-3.06, 0.93, 8.68], [-4.8, 4.17, 9.15], [-4.5, 0.03, 9.15], [-1.46, 4.17, 9.25], [-1.66, 8.35, 9.25], [-5.23, 2.71, 10.09], [-4.08, 6.89, 10.05], [-5.26, 5.65, 10.06], [-4.06, 1.47, 10.09], [-0.96, 5.65, 10.13], [-2.13, 1.46, 10.16], [-0.97, 2.71, 10.17], [-2.14, 6.88, 10.12], [-4.77, 4.19, 10.97], [-4.54, 8.35, 10.96], [-1.39, 4.18, 11.06], [-1.72, 8.33, 11.05], [-6.17, 5.11, 11.52], [-3.13, 0.9, 11.52], [-6.17, 3.27, 11.52], [-3.14, 7.42, 11.51], [-3.08, 4.18, 12.05], [-0.02, 8.35, 12.05], [-5.81, 6.11, 13.23], [-3.49, 6.42, 13.23], [-5.81, 2.24, 13.23], [-3.49, 1.94, 13.23], [-0.02, 0.0, 14.43], [-3.08, 4.18, 14.43], [-3.12, 7.43, 14.95], [-6.18, 3.25, 14.95], [-3.12, 0.93, 14.95], [-6.18, 5.1, 14.95], [-1.71, 0.0, 15.43], [-1.39, 4.18, 15.43], [-4.52, 0.0, 15.5], [-4.78, 4.18, 15.5], [-2.14, 6.89, 16.35], [-0.96, 2.71, 16.35], [-2.14, 1.46, 16.35], [-0.96, 5.64, 16.35], [-4.06, 1.46, 16.39], [-5.24, 5.64, 16.39], [-4.06, 6.89, 16.39], [-5.24, 2.71, 16.39], [-1.68, 0.0, 17.24], [-1.42, 4.18, 17.24], [-4.49, 0.0, 17.3], [-4.81, 4.18, 17.3], [-3.08, 0.93, 17.78], [-0.02, 5.1, 17.78], [-3.08, 7.43, 17.78], [-0.02, 3.25, 17.78], [-6.18, 0.0, 18.31], [-3.12, 4.18, 18.31], [-2.71, 1.94, 19.5], [-0.39, 2.24, 19.5], [-2.71, 6.42, 19.5], [-0.39, 6.11, 19.5], [-3.12, 4.18, 20.7], [-6.18, 0.0, 20.7], [-0.02, 3.25, 21.22], [-3.08, 7.43, 21.22], [-0.02, 5.1, 21.22], [-3.08, 0.93, 21.22], [-4.81, 4.18, 21.7], [-4.49, 0.0, 21.7], [-1.42, 4.18, 21.77], [-1.68, 0.0, 21.77], [-5.24, 2.71, 22.62], [-4.06, 6.89, 22.62], [-5.24, 5.64, 22.62], [-4.06, 1.46, 22.62], [-0.96, 5.64, 22.66], [-2.14, 1.46, 22.66], [-0.96, 2.71, 22.66], [-2.14, 6.89, 22.66], [-4.78, 4.18, 23.51], [-4.52, 0.0, 23.51], [-1.39, 4.18, 23.57], [-1.71, 0.0, 23.57], [-6.18, 5.1, 24.05], [-3.12, 0.93, 24.05], [-6.18, 3.25, 24.05], [-3.12, 7.43, 24.05], [-3.08, 4.18, 24.58], [-0.02, 0.0, 24.58], [-5.81, 6.11, 25.77], [-3.49, 6.42, 25.77], [-5.81, 2.24, 25.77], [-3.49, 1.94, 25.77], [-0.01, 8.3, 27.0], [-3.05, 4.22, 26.96], [-3.12, 7.37, 27.55], [-6.19, 3.34, 27.38], [-3.1, 0.84, 27.4], [-6.18, 5.15, 27.51], [-1.72, 8.31, 27.99], [-1.38, 4.22, 28.01], [-4.52, 8.33, 27.98], [-4.77, 4.21, 27.97], [-2.16, 6.93, 29.05], [-0.95, 2.7, 28.78], [-2.15, 1.49, 28.74], [-0.99, 5.61, 29.07], [-4.05, 1.5, 28.72], [-5.2, 5.59, 28.99], [-4.08, 6.95, 29.03], [-5.25, 2.7, 28.71], [-1.71, 0.16, 29.78], [-1.42, 4.02, 29.83], [-4.53, 0.2, 29.74], [-4.78, 4.01, 29.76], [-3.12, 1.17, 30.19], [-0.05, 4.99, 30.49], [-3.17, 7.68, 30.43], [-0.02, 3.02, 30.26], [-6.2, 0.79, 30.59], [-3.11, 3.35, 30.67], [-3.71, 6.48, 32.03], [-0.43, 6.56, 31.87], [-8.67, 2.21, 7.19], [-6.38, 2.19, 6.79], [-9.32, 4.14, 8.14], [-0.0, 0.41, 8.18], [-6.24, 3.22, 8.67], [-9.27, 7.54, 8.81], [-6.25, 4.95, 8.84], [-9.26, 0.93, 8.68], [-11.0, 4.17, 9.15], [-10.7, 0.03, 9.15], [-7.66, 4.17, 9.25], [-7.85, 8.35, 9.25], [-11.43, 2.71, 10.09], [-10.28, 6.89, 10.05], [-11.46, 5.65, 10.06], [-10.26, 1.47, 10.09], [-7.16, 5.65, 10.13], [-8.33, 1.46, 10.16], [-7.17, 2.71, 10.17], [-8.34, 6.88, 10.12], [-10.97, 4.19, 10.97], [-10.74, 8.35, 10.96], [-7.59, 4.18, 11.06], [-7.92, 8.33, 11.05], [-12.37, 5.11, 11.52], [-9.33, 0.9, 11.52], [-12.37, 3.27, 11.52], [-9.34, 7.42, 11.51], [-9.28, 4.18, 12.05], [-6.22, 8.35, 12.05], [-12.01, 6.11, 13.23], [-9.69, 6.42, 13.23], [-12.01, 2.24, 13.23], [-9.69, 1.94, 13.23], [-6.22, 0.0, 14.43], [-9.28, 4.18, 14.43], [-9.32, 7.43, 14.95], [-12.38, 3.25, 14.95], [-9.32, 0.93, 14.95], [-12.38, 5.1, 14.95], [-7.91, 0.0, 15.43], [-7.59, 4.18, 15.43], [-10.72, 0.0, 15.5], [-10.98, 4.18, 15.5], [-8.34, 6.89, 16.35], [-7.16, 2.71, 16.35], [-8.34, 1.46, 16.35], [-7.16, 5.64, 16.35], [-10.26, 1.46, 16.39], [-11.44, 5.64, 16.39], [-10.26, 6.89, 16.39], [-11.44, 2.71, 16.39], [-7.88, 0.0, 17.24], [-7.62, 4.18, 17.24], [-10.69, 0.0, 17.3], [-11.01, 4.18, 17.3], [-9.28, 0.93, 17.78], [-6.22, 5.1, 17.78], [-9.28, 7.43, 17.78], [-6.22, 3.25, 17.78], [-12.38, 0.0, 18.31], [-9.32, 4.18, 18.31], [-8.91, 1.94, 19.5], [-6.59, 2.24, 19.5], [-8.91, 6.42, 19.5], [-6.59, 6.11, 19.5], [-9.32, 4.18, 20.7], [-12.38, 0.0, 20.7], [-6.22, 3.25, 21.22], [-9.28, 7.43, 21.22], [-6.22, 5.1, 21.22], [-9.28, 0.93, 21.22], [-11.01, 4.18, 21.7], [-10.69, 0.0, 21.7], [-7.62, 4.18, 21.77], [-7.88, 0.0, 21.77], [-11.44, 2.71, 22.62], [-10.26, 6.89, 22.62], [-11.44, 5.64, 22.62], [-10.26, 1.46, 22.62], [-7.16, 5.64, 22.66], [-8.34, 1.46, 22.66], [-7.16, 2.71, 22.66], [-8.34, 6.89, 22.66], [-10.98, 4.18, 23.51], [-10.72, 0.0, 23.51], [-7.59, 4.18, 23.57], [-7.91, 0.0, 23.57], [-12.38, 5.1, 24.05], [-9.32, 0.93, 24.05], [-12.38, 3.25, 24.05], [-9.32, 7.43, 24.05], [-9.28, 4.18, 24.58], [-6.22, 0.0, 24.58], [-12.01, 6.11, 25.77], [-9.69, 6.42, 25.77], [-12.01, 2.24, 25.77], [-9.69, 1.94, 25.77], [-6.23, 8.32, 26.95], [-9.3, 4.22, 26.98], [-9.33, 7.37, 27.56], [-12.37, 3.34, 27.46], [-9.35, 0.84, 27.42], [-12.37, 5.16, 27.59], [-7.93, 8.32, 27.94], [-7.59, 4.21, 27.93], [-10.72, 8.3, 28.08], [-10.98, 4.22, 28.1], [-8.31, 6.93, 29.01], [-7.16, 2.69, 28.69], [-8.36, 1.5, 28.71], [-7.18, 5.59, 28.97], [-10.26, 1.48, 28.81], [-11.42, 5.61, 29.12], [-10.24, 6.92, 29.1], [-11.45, 2.7, 28.84], [-7.85, 0.18, 29.72], [-7.62, 4.02, 29.74], [-10.67, 0.13, 29.88], [-11.0, 4.03, 29.92], [-9.25, 1.16, 30.22], [-6.19, 4.91, 30.31], [-9.19, 7.62, 30.45], [-6.2, 3.02, 30.14], [-0.02, 0.64, 30.76], [-9.26, 3.39, 30.73], [-8.4, 6.44, 32.01], [-6.09, 6.43, 31.57], [-4.13, 4.52, 43.61], [-6.2, 6.61, 43.61], [-4.13, 6.62, 43.49], [-4.13, 4.51, 41.56], [-6.2, 6.61, 41.55], [-6.2, 4.52, 41.43], [-4.13, 6.61, 39.52], [-4.13, 4.52, 39.37], [-6.2, 6.61, 39.37], [-6.19, 4.52, 37.55], [-4.16, 6.46, 37.43], [-4.1, 6.61, 35.53], [-4.06, 4.57, 35.32], [-6.2, 6.62, 35.44], [-3.74, 7.23, 33.58], [-6.25, 3.59, 32.89], [-0.0, 4.52, 43.61], [-2.07, 6.61, 43.61], [-12.39, 6.62, 43.49], [-12.4, 4.51, 41.56], [-2.07, 6.61, 41.55], [-2.06, 4.52, 41.43], [-12.4, 6.61, 39.52], [-12.4, 4.52, 39.37], [-2.07, 6.61, 39.37], [-2.06, 4.51, 37.61], [-0.01, 6.76, 37.46], [-12.39, 6.61, 35.57], [-12.39, 4.54, 35.71], [-2.04, 6.54, 35.61], [-12.35, 6.23, 33.49], [-1.92, 4.49, 33.81], [-8.27, 4.52, 43.61], [-10.33, 6.61, 43.61], [-8.26, 6.62, 43.49], [-8.26, 4.51, 41.56], [-10.33, 6.61, 41.55], [-10.33, 4.52, 41.43], [-8.26, 6.61, 39.52], [-8.26, 4.52, 39.37], [-10.33, 6.61, 39.37], [-10.33, 4.52, 37.6], [-8.22, 6.4, 37.44], [-8.29, 6.62, 35.55], [-8.33, 4.52, 35.3], [-10.35, 6.54, 35.64], [-8.69, 7.1, 33.56], [-10.51, 4.55, 33.73], [-4.13, 0.35, 43.61], [-6.2, 2.43, 43.61], [-4.13, 2.44, 43.49], [-4.13, 0.34, 41.56], [-6.2, 2.43, 41.55], [-6.2, 0.34, 41.43], [-4.13, 2.43, 39.52], [-4.13, 0.35, 39.37], [-6.2, 2.44, 39.37], [-6.2, 0.35, 37.59], [-4.05, 2.59, 37.46], [-4.15, 2.44, 35.53], [-4.21, 0.33, 35.82], [-6.21, 2.51, 35.72], [-4.41, 2.11, 33.67], [-6.17, 0.24, 33.85], [-0.0, 0.35, 43.61], [-2.07, 2.43, 43.61], [-12.39, 2.44, 43.49], [-12.4, 0.34, 41.56], [-2.07, 2.43, 41.55], [-2.06, 0.34, 41.43], [-12.4, 2.43, 39.52], [-12.4, 0.35, 39.37], [-2.07, 2.44, 39.37], [-2.07, 0.36, 37.53], [-12.39, 2.34, 37.41], [-12.39, 2.32, 35.44], [-12.38, 0.29, 35.34], [-2.09, 2.36, 35.4], [-0.03, 2.79, 33.62], [-2.28, 0.9, 33.02], [-8.27, 0.35, 43.61], [-10.33, 2.43, 43.61], [-8.26, 2.44, 43.49], [-8.26, 0.34, 41.56], [-10.33, 2.43, 41.55], [-10.33, 0.34, 41.43], [-8.26, 2.43, 39.52], [-8.26, 0.35, 39.37], [-10.33, 2.44, 39.37], [-10.32, 0.38, 37.54], [-8.39, 2.53, 37.45], [-8.25, 2.47, 35.51], [-8.2, 0.28, 35.82], [-10.31, 2.37, 35.37], [-8.0, 2.0, 33.69], [-10.1, 0.84, 33.02]], "relaxed_positions_A": [[-2.47, 2.21, 7.19], [-0.18, 2.19, 6.79], [-3.12, 4.14, 8.14], [-6.2, 0.41, 8.18], [-0.04, 3.22, 8.67], [-3.07, 7.54, 8.81], [-0.05, 4.95, 8.84], [-3.06, 0.93, 8.68], [-4.8, 4.17, 9.15], [-4.5, 0.03, 9.15], [-1.46, 4.17, 9.25], [-1.66, 8.35, 9.25], [-5.23, 2.71, 10.09], [-4.08, 6.89, 10.05], [-5.26, 5.65, 10.06], [-4.06, 1.47, 10.09], [-0.96, 5.65, 10.13], [-2.13, 1.46, 10.16], [-0.97, 2.71, 10.17], [-2.14, 6.88, 10.12], [-4.77, 4.19, 10.97], [-4.54, 8.35, 10.96], [-1.39, 4.18, 11.06], [-1.72, 8.33, 11.05], [-6.17, 5.11, 11.52], [-3.13, 0.9, 11.52], [-6.17, 3.27, 11.52], [-3.14, 7.42, 11.51], [-3.08, 4.18, 12.05], [-0.02, 8.35, 12.05], [-5.81, 6.11, 13.23], [-3.49, 6.42, 13.23], [-5.81, 2.24, 13.23], [-3.49, 1.94, 13.23], [-0.02, 0.0, 14.43], [-3.08, 4.18, 14.43], [-3.12, 7.43, 14.95], [-6.18, 3.25, 14.95], [-3.12, 0.93, 14.95], [-6.18, 5.1, 14.95], [-1.71, 0.0, 15.43], [-1.39, 4.18, 15.43], [-4.52, 0.0, 15.5], [-4.78, 4.18, 15.5], [-2.14, 6.89, 16.35], [-0.96, 2.71, 16.35], [-2.14, 1.46, 16.35], [-0.96, 5.64, 16.35], [-4.06, 1.46, 16.39], [-5.24, 5.64, 16.39], [-4.06, 6.89, 16.39], [-5.24, 2.71, 16.39], [-1.68, 0.0, 17.24], [-1.42, 4.18, 17.24], [-4.49, 0.0, 17.3], [-4.81, 4.18, 17.3], [-3.08, 0.93, 17.78], [-0.02, 5.1, 17.78], [-3.08, 7.43, 17.78], [-0.02, 3.25, 17.78], [-6.18, 0.0, 18.31], [-3.12, 4.18, 18.31], [-2.71, 1.94, 19.5], [-0.39, 2.24, 19.5], [-2.71, 6.42, 19.5], [-0.39, 6.11, 19.5], [-3.12, 4.18, 20.7], [-6.18, 0.0, 20.7], [-0.02, 3.25, 21.22], [-3.08, 7.43, 21.22], [-0.02, 5.1, 21.22], [-3.08, 0.93, 21.22], [-4.81, 4.18, 21.7], [-4.49, 0.0, 21.7], [-1.42, 4.18, 21.77], [-1.68, 0.0, 21.77], [-5.24, 2.71, 22.62], [-4.06, 6.89, 22.62], [-5.24, 5.64, 22.62], [-4.06, 1.46, 22.62], [-0.96, 5.64, 22.66], [-2.14, 1.46, 22.66], [-0.96, 2.71, 22.66], [-2.14, 6.89, 22.66], [-4.78, 4.18, 23.51], [-4.52, 0.0, 23.51], [-1.39, 4.18, 23.57], [-1.71, 0.0, 23.57], [-6.18, 5.1, 24.05], [-3.12, 0.93, 24.05], [-6.18, 3.25, 24.05], [-3.12, 7.43, 24.05], [-3.08, 4.18, 24.58], [-0.02, 0.0, 24.58], [-5.81, 6.11, 25.77], [-3.49, 6.42, 25.77], [-5.81, 2.24, 25.77], [-3.49, 1.94, 25.77], [-0.01, 8.31, 26.99], [-3.06, 4.21, 26.97], [-3.11, 7.39, 27.54], [-6.18, 3.29, 27.43], [-3.09, 0.89, 27.45], [-6.18, 5.14, 27.52], [-1.71, 8.33, 27.99], [-1.38, 4.21, 28.0], [-4.51, 8.34, 28.0], [-4.77, 4.19, 28.0], [-2.14, 6.91, 28.98], [-0.96, 2.71, 28.84], [-2.14, 1.48, 28.82], [-0.97, 5.63, 28.99], [-4.05, 1.48, 28.82], [-5.22, 5.61, 28.97], [-4.08, 6.91, 28.98], [-5.23, 2.7, 28.8], [-1.68, 0.08, 29.81], [-1.44, 4.11, 29.82], [-4.53, 0.1, 29.79], [-4.78, 4.08, 29.8], [-3.11, 1.01, 30.2], [-0.02, 5.03, 30.44], [-3.14, 7.54, 30.39], [-0.02, 3.22, 30.23], [-6.21, 0.38, 30.79], [-3.11, 3.83, 30.89], [-2.96, 6.19, 31.92], [-0.47, 6.42, 31.94], [-8.67, 2.21, 7.19], [-6.38, 2.19, 6.79], [-9.32, 4.14, 8.14], [-0.0, 0.41, 8.18], [-6.24, 3.22, 8.67], [-9.27, 7.54, 8.81], [-6.25, 4.95, 8.84], [-9.26, 0.93, 8.68], [-11.0, 4.17, 9.15], [-10.7, 0.03, 9.15], [-7.66, 4.17, 9.25], [-7.85, 8.35, 9.25], [-11.43, 2.71, 10.09], [-10.28, 6.89, 10.05], [-11.46, 5.65, 10.06], [-10.26, 1.47, 10.09], [-7.16, 5.65, 10.13], [-8.33, 1.46, 10.16], [-7.17, 2.71, 10.17], [-8.34, 6.88, 10.12], [-10.97, 4.19, 10.97], [-10.74, 8.35, 10.96], [-7.59, 4.18, 11.06], [-7.92, 8.33, 11.05], [-12.37, 5.11, 11.52], [-9.33, 0.9, 11.52], [-12.37, 3.27, 11.52], [-9.34, 7.42, 11.51], [-9.28, 4.18, 12.05], [-6.22, 8.35, 12.05], [-12.01, 6.11, 13.23], [-9.69, 6.42, 13.23], [-12.01, 2.24, 13.23], [-9.69, 1.94, 13.23], [-6.22, 0.0, 14.43], [-9.28, 4.18, 14.43], [-9.32, 7.43, 14.95], [-12.38, 3.25, 14.95], [-9.32, 0.93, 14.95], [-12.38, 5.1, 14.95], [-7.91, 0.0, 15.43], [-7.59, 4.18, 15.43], [-10.72, 0.0, 15.5], [-10.98, 4.18, 15.5], [-8.34, 6.89, 16.35], [-7.16, 2.71, 16.35], [-8.34, 1.46, 16.35], [-7.16, 5.64, 16.35], [-10.26, 1.46, 16.39], [-11.44, 5.64, 16.39], [-10.26, 6.89, 16.39], [-11.44, 2.71, 16.39], [-7.88, 0.0, 17.24], [-7.62, 4.18, 17.24], [-10.69, 0.0, 17.3], [-11.01, 4.18, 17.3], [-9.28, 0.93, 17.78], [-6.22, 5.1, 17.78], [-9.28, 7.43, 17.78], [-6.22, 3.25, 17.78], [-12.38, 0.0, 18.31], [-9.32, 4.18, 18.31], [-8.91, 1.94, 19.5], [-6.59, 2.24, 19.5], [-8.91, 6.42, 19.5], [-6.59, 6.11, 19.5], [-9.32, 4.18, 20.7], [-12.38, 0.0, 20.7], [-6.22, 3.25, 21.22], [-9.28, 7.43, 21.22], [-6.22, 5.1, 21.22], [-9.28, 0.93, 21.22], [-11.01, 4.18, 21.7], [-10.69, 0.0, 21.7], [-7.62, 4.18, 21.77], [-7.88, 0.0, 21.77], [-11.44, 2.71, 22.62], [-10.26, 6.89, 22.62], [-11.44, 5.64, 22.62], [-10.26, 1.46, 22.62], [-7.16, 5.64, 22.66], [-8.34, 1.46, 22.66], [-7.16, 2.71, 22.66], [-8.34, 6.89, 22.66], [-10.98, 4.18, 23.51], [-10.72, 0.0, 23.51], [-7.59, 4.18, 23.57], [-7.91, 0.0, 23.57], [-12.38, 5.1, 24.05], [-9.32, 0.93, 24.05], [-12.38, 3.25, 24.05], [-9.32, 7.43, 24.05], [-9.28, 4.18, 24.58], [-6.22, 0.0, 24.58], [-12.01, 6.11, 25.77], [-9.69, 6.42, 25.77], [-12.01, 2.24, 25.77], [-9.69, 1.94, 25.77], [-6.23, 8.33, 26.96], [-9.29, 4.21, 26.98], [-9.33, 7.39, 27.55], [-12.38, 3.29, 27.48], [-9.34, 0.89, 27.46], [-12.37, 5.14, 27.57], [-7.92, 8.34, 27.97], [-7.59, 4.19, 27.95], [-10.72, 8.33, 28.06], [-10.97, 4.2, 28.07], [-8.33, 6.91, 28.97], [-7.16, 2.7, 28.77], [-8.35, 1.48, 28.79], [-7.17, 5.61, 28.94], [-10.27, 1.47, 28.88], [-11.42, 5.63, 29.04], [-10.26, 6.9, 29.03], [-11.44, 2.71, 28.89], [-7.86, 0.1, 29.76], [-7.62, 4.08, 29.75], [-10.7, 0.06, 29.88], [-10.98, 4.12, 29.9], [-9.26, 1.02, 30.23], [-6.2, 5.0, 30.33], [-9.25, 7.52, 30.42], [-6.21, 3.13, 30.17], [-0.01, 0.3, 30.91], [-9.25, 3.81, 30.89], [-8.58, 6.17, 31.91], [-6.27, 6.35, 31.87], [-4.09, 4.28, 43.61], [-6.16, 6.36, 43.61], [-4.09, 6.37, 43.49], [-4.09, 4.27, 41.56], [-6.16, 6.36, 41.55], [-6.16, 4.27, 41.43], [-4.09, 6.36, 39.52], [-4.09, 4.27, 39.37], [-6.16, 6.36, 39.37], [-6.15, 4.31, 37.54], [-4.11, 6.25, 37.41], [-4.05, 6.39, 35.5], [-4.02, 4.28, 35.4], [-6.14, 6.41, 35.46], [-3.5, 6.59, 33.52], [-6.15, 3.54, 33.0], [0.04, 4.28, 43.61], [-2.03, 6.36, 43.61], [-12.35, 6.37, 43.49], [-12.36, 4.27, 41.56], [-2.03, 6.36, 41.55], [-2.02, 4.27, 41.43], [-12.36, 6.36, 39.52], [-12.36, 4.27, 39.37], [-2.03, 6.36, 39.37], [-2.02, 4.29, 37.62], [0.03, 6.53, 37.48], [-12.34, 6.4, 35.6], [-12.34, 4.32, 35.75], [-1.98, 6.33, 35.7], [-12.33, 6.06, 33.55], [-1.85, 4.29, 33.92], [-8.23, 4.28, 43.61], [-10.29, 6.36, 43.61], [-8.22, 6.37, 43.49], [-8.22, 4.27, 41.56], [-10.29, 6.36, 41.55], [-10.29, 4.27, 41.43], [-8.22, 6.36, 39.52], [-8.22, 4.27, 39.37], [-10.29, 6.36, 39.37], [-10.3, 4.28, 37.6], [-8.17, 6.23, 37.41], [-8.26, 6.37, 35.51], [-8.28, 4.28, 35.35], [-10.32, 6.32, 35.76], [-9.03, 6.58, 33.53], [-10.48, 4.34, 33.76], [-4.09, 0.1, 43.61], [-6.16, 2.18, 43.61], [-4.09, 2.19, 43.49], [-4.09, 0.09, 41.56], [-6.16, 2.18, 41.55], [-6.16, 0.1, 41.43], [-4.09, 2.19, 39.52], [-4.09, 0.1, 39.37], [-6.16, 2.19, 39.37], [-6.16, 0.11, 37.59], [-4.05, 2.24, 37.47], [-4.1, 2.24, 35.53], [-4.13, 0.06, 35.69], [-6.16, 2.27, 35.69], [-4.3, 1.91, 33.68], [-6.12, 0.14, 33.92], [0.04, 0.1, 43.61], [-2.03, 2.18, 43.61], [-12.35, 2.19, 43.49], [-12.36, 0.09, 41.56], [-2.03, 2.18, 41.55], [-2.02, 0.1, 41.43], [-12.36, 2.19, 39.52], [-12.36, 0.1, 39.37], [-2.03, 2.19, 39.37], [-2.04, 0.11, 37.54], [-12.35, 2.1, 37.44], [-12.33, 2.11, 35.48], [-12.33, 0.09, 35.36], [-2.04, 2.15, 35.48], [-0.03, 2.56, 33.66], [-2.18, 0.7, 33.14], [-8.23, 0.1, 43.61], [-10.29, 2.18, 43.61], [-8.22, 2.19, 43.49], [-8.22, 0.09, 41.56], [-10.29, 2.18, 41.55], [-10.29, 0.1, 41.43], [-8.22, 2.19, 39.52], [-8.22, 0.1, 39.37], [-10.29, 2.19, 39.37], [-10.27, 0.11, 37.56], [-8.3, 2.23, 37.46], [-8.22, 2.24, 35.5], [-8.19, 0.04, 35.67], [-10.28, 2.17, 35.42], [-8.01, 1.86, 33.67], [-10.12, 0.51, 33.14]], "largest_force_eV_per_A": 0.041}, "notes_on_the_results": {"warnings": ["The slab of SiB₃ carries a field, by which its levels are put 0.29 eV higher at the interface than in its middle. The values are less sure for that.", "Alone, the slab of SiB₃ has states deep in its gap, as a face that isn't fully reconstructed does. Its bare levels, the dipole and the work may therefore be far from a real surface's, and so may the line-up where the crystals hardly bond.", "Alone, the slab of SiB₃ has rearranged, moving an atom of Si by 2.0 Å. Its bare levels are that slab's, and the work is measured against it."]}, "run_times": ["structure search with the learned potential PET-MAD and D3 (352 atoms): 2,030 s on 16 vCPUs (AMD EPYC).", "r²SCAN+rVV10 potentials and edges of a bulk crystal in our DFT code (32 atoms): 14 s on 16 vCPUs (AMD EPYC).", "HSE06 band edges of a bulk crystal in our DFT code (32 atoms): 16 s on 16 vCPUs (Intel Xeon).", "r²SCAN+rVV10 relaxation of a slab in our DFT code, 5 runs (96 to 352 atoms): 115 to 2,184 s each on 16 vCPUs (AMD EPYC, Intel Xeon).", "r²SCAN+rVV10 single point of a slab in our DFT code, 2 runs (352 atoms): 965 to 989 s each on 60 vCPUs (Intel Xeon).", "r²SCAN+rVV10 single point of a slab in our DFT code, 2 runs (96 to 256 atoms): 162 to 181 s each on 16 vCPUs (AMD EPYC, Intel Xeon).", "r²SCAN+rVV10 single point of a slab in our DFT code (96 atoms): 866 s on 16 vCPUs (Intel Xeon)."]}